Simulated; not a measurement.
{"material": "amorphous Si₁₁Sb₉S₈₀", "family": "chalcogenide glasses", "design": {"Ge": 0, "As": 0, "Sb": 9, "Si": 11, "Ga": 0, "chalcogens": {"S": 100}}, "nominal_atomic_percent": {"Si": 11, "Sb": 9, "S": 80.0}, "method": "One small cell of this glass. Two learned potentials were used, both NEPs fitted to r²SCAN-D3. The second is the first, fitted further with 1,739 structures of Sb with S, Se or Te. The second quenched this cell from the melt, at the density of its own larger glasses. The first's quench, which is also among the runs, only gave the glass's own record its density. r²SCAN-D3 in the DFT code relaxed the atoms without spin, with the volume held, and HSE06 was run on the result. A gap lies between a cell's highest filled and lowest empty levels at Γ. The gap without tail states leaves about four orbitals per hundred atoms out of each band. The formation energy is from the elements' crystals, with no correction. The quench is many orders of magnitude faster than any real melt's, and the glass has no hydrogen or pores, so a deposited film may be denser or lighter. This composition may crystallise or unmix when it is really melted. The potentials' structures are approximate, which can leave the gaps a little too narrow, and the second's haven't been compared with measurements. No glass with Sb and without Ge was compared with measurements.", "check_against_measurements": "None of these values has been checked against measurements.", "atoms_in_the_cell": {"S": 65, "Sb": 8, "Si": 9}, "shows_crystalline_order": false, "formation_energy_ev_per_atom": -0.219, "r2scan_gap_ev": null, "r2scan_gap_without_tail_states_ev": 2.513, "hse06_gap_ev": null, "hse06_gap_without_tail_states_ev": 3.241, "relaxation": {"converged": true, "largest_force_left_ev_per_angstrom": 0.027}, "structure_from_the_learned_potential": {"cubic_cell_side_angstrom": 13.261, "positions_angstrom": {"S": [[12.839, 11.682, 12.7], [5.5, 12.993, 6.927], [3.962, 0.246, 8.225], [0.051, 8.733, 5.315], [9.358, 11.031, 13.094], [6.968, 3.557, 7.41], [8.838, 7.729, 6.962], [4.112, 4.258, 3.489], [3.005, 5.538, 12.904], [8.462, 11.857, 1.496], [2.072, 11.281, 2.191], [6.41, 1.628, 1.696], [0.382, 7.547, 0.226], [2.554, 4.608, 9.517], [1.263, 9.937, 8.167], [1.714, 1.649, 11.932], [1.711, 13.177, 10.798], [6.689, 4.555, 5.639], [3.279, 9.941, 5.082], [6.042, 4.888, 13.148], [4.66, 1.642, 9.563], [11.166, 2.407, 11.075], [4.967, 8.504, 12.038], [11.699, 5.027, 8.722], [9.37, 1.298, 3.665], [4.467, 7.676, 2.382], [3.348, 0.193, 4.388], [1.733, 2.339, 1.944], [12.875, 0.385, 4.107], [6.871, 8.023, 7.557], [6.268, 9.797, 6.89], [10.315, 3.919, 5.522], [12.669, 0.035, 0.719], [11.361, 5.691, 5.248], [5.22, 0.65, 5.132], [9.636, 10.83, 6.184], [2.935, 12.515, 0.747], [0.652, 3.377, 5.05], [10.91, 6.434, 3.405], [13.056, 8.742, 7.353], [8.753, 5.625, 10.483], [7.924, 0.079, 8.991], [6.072, 12.139, 12.138], [1.791, 7.817, 10.51], [10.333, 10.015, 4.451], [11.557, 7.547, 10.952], [12.392, 10.359, 4.493], [7.657, 2.347, 11.542], [2.703, 8.663, 8.812], [11.492, 4.174, 12.098], [11.868, 1.459, 7.585], [3.632, 3.121, 6.692], [5.123, 6.986, 10.642], [3.727, 6.536, 5.891], [8.904, 6.318, 3.241], [7.547, 9.884, 10.267], [9.25, 12.86, 10.394], [1.0, 5.557, 13.222], [13.065, 12.453, 10.822], [9.817, 9.386, 7.626], [8.527, 4.37, 2.628], [11.677, 7.517, 13.013], [11.816, 3.307, 2.198], [5.57, 11.094, 2.975], [5.941, 4.738, 8.763]], "Sb": [[8.404, 4.43, 12.609], [5.204, 10.493, 10.524], [5.564, 2.504, 12.806], [5.433, 9.049, 4.329], [12.81, 2.941, 9.328], [2.836, 6.339, 3.587], [8.768, 1.087, 1.298], [0.628, 1.201, 6.193]], "Si": [[10.867, 5.557, 10.577], [1.409, 0.769, 0.6], [3.599, 11.449, 3.659], [7.999, 11.515, 11.51], [0.079, 2.309, 3.312], [4.197, 3.553, 8.665], [3.134, 6.182, 10.848], [10.142, 3.25, 3.526], [4.566, 4.611, 5.519]]}}, "structure_relaxed_by_dft": {"cubic_cell_side_angstrom": 13.261, "positions_angstrom": {"S": [[0.379, 11.293, 12.305], [5.654, 0.803, 6.758], [4.071, 1.218, 7.987], [13.196, 8.281, 5.173], [9.977, 10.555, 0.184], [6.693, 4.709, 7.167], [7.836, 8.075, 7.82], [3.581, 5.222, 3.248], [1.755, 5.777, 13.046], [9.266, 11.215, 2.012], [3.147, 11.64, 1.974], [6.942, 0.878, 1.385], [12.375, 7.823, 0.132], [2.145, 5.485, 9.29], [0.585, 9.658, 8.165], [1.879, 1.664, 11.592], [2.085, 13.228, 10.367], [6.295, 5.659, 5.386], [3.435, 10.854, 5.015], [6.581, 4.016, 12.535], [4.537, 2.689, 9.377], [11.793, 1.979, 10.322], [4.845, 7.266, 0.09], [12.052, 4.671, 8.031], [9.281, 0.973, 3.951], [5.41, 8.423, 2.844], [3.941, 1.067, 3.907], [1.462, 2.443, 1.498], [13.018, 0.08, 3.62], [5.939, 9.041, 8.359], [6.294, 11.013, 8.216], [10.292, 3.695, 5.52], [13.146, 12.784, 0.408], [9.982, 5.786, 5.363], [5.558, 1.802, 4.974], [9.348, 10.583, 6.38], [3.512, 12.965, 0.41], [0.692, 3.1, 4.734], [10.528, 6.228, 3.449], [12.948, 8.06, 7.191], [9.112, 4.985, 10.02], [6.403, 11.897, 10.095], [6.409, 10.764, 0.298], [1.825, 8.557, 10.997], [10.039, 9.405, 4.867], [12.001, 7.058, 10.169], [12.03, 9.872, 4.564], [9.053, 1.77, 11.762], [2.345, 9.117, 9.053], [12.088, 3.719, 11.413], [12.177, 0.928, 7.119], [3.292, 4.099, 6.519], [4.506, 6.238, 11.565], [3.328, 7.522, 5.679], [8.826, 5.969, 2.356], [7.686, 8.533, 11.428], [8.325, 11.943, 10.853], [12.995, 5.9, 0.3], [0.31, 12.22, 10.479], [9.272, 9.41, 8.124], [8.28, 3.913, 2.516], [10.998, 7.777, 11.81], [11.515, 3.04, 2.143], [6.398, 11.802, 3.81], [5.704, 5.796, 8.634]], "Sb": [[9.029, 4.158, 12.384], [5.359, 9.237, 11.925], [6.682, 1.575, 12.298], [5.647, 9.707, 4.928], [0.04, 2.568, 8.522], [3.126, 7.66, 3.194], [9.331, 0.388, 1.521], [0.905, 0.814, 5.668]], "Si": [[11.21, 5.059, 9.929], [1.648, 0.739, 0.258], [4.349, 12.229, 3.653], [8.107, 10.38, 12.372], [13.224, 2.106, 3.021], [3.947, 4.573, 8.486], [2.432, 6.501, 11.142], [9.882, 2.947, 3.574], [4.137, 5.591, 5.251]]}}, "notes_on_the_results": {"why_null": "Values of r2scan_gap_ev and hse06_gap_ev that aren't known to be sound are left out."}, "run_times": ["the first learned potential's quench at 0.5 K/ps in LAMMPS, 4 melts to a run, 4 runs (400 atoms): 7,112 to 7,211 s each on 4 vCPUs (AMD EPYC).", "the second learned potential's quench at 0.5 K/ps in LAMMPS, 16 melts to a run: 6,176 s on 16 vCPUs (AMD EPYC).", "the second learned potential's quench of small cells in LAMMPS, 6 cells to a run: 150 s on 8 vCPUs (AMD EPYC).", "r²SCAN-D3 relaxation of the atoms in the DFT code, 6 cells to a run: 359 s on 16 vCPUs (Intel Xeon).", "HSE06 single point, 6 cells to a run: 82 s on 16 vCPUs (AMD EPYC).", "r²SCAN-D3 single point, 6 cells to a run: 29 s on 16 vCPUs (AMD EPYC)."]}